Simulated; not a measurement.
{"series": "Thermal ALD from MoH2Cp2 and H2O", "what_changes": "the film or its face", "about": "These values are gathered from the members' own records, and the series may have further members that aren't given here. A pair of members is compared in the methods that have both. The methods disagree on it if two put it in opposite orders, each by more than any stated margin, and it's otherwise too close to tell if one is within that margin. Signs are counted likewise. A percentage is null where the mean size is within the margin. Agreement between methods doesn't show that they're right.", "quantities": [{"quantity": "the lowest temperature at which the film grows, limited or not, in K", "methods_and_checks": ["Our own mean-field simulations of thermal ALD on one face of the film, every 25 °C from 50 to 650 °C, with rate constants from plane-wave DFT: rev-vdW-DF2's structures and vibrations, and each functional's single points. Doses are 10 Pa of the precursor for 2 s and 100 Pa of each co-reactant for 10 s. optB88-vdW is close kin to rev-vdW-DF2, and RPBE has no dispersion, which can give a molecule a false barrier to landing. The model has only the film's own surface and buries free carbon only where a quantity says so, so it can miss the decomposition that ends a real window. It assumes that by-products never return, so that an uphill cycle can run, that a dose of Si or B limits itself, and that just one layer of a compound film can react in a cycle, and mixes freely. It also assumes that H and a co-reactant's own species don't crowd the precursor's, though in DFT's layers they do. Many windows rest on that, so a note gives rev-vdW-DF2's value with shared crowding where it differs. Each cycle has its own list of steps, whose choice can change a carbon-bearing precursor's growth hundreds of times, and decide whether there is any. A full layer can jam, since a step's products need their whole size in it, which can give a false lack of growth. Growth can be very sensitive to those sizes: making one residue 7% smaller cut one cycle's a hundredfold, and giving fragments that differ only in H their own sizes, in place of one, moved some onsets by over 200 K, in several functionals alike. Growth counts as the film's where it's near its composition, the precursor doesn't go on depositing with its residues, and no one foreign solid stays favoured, with over one atom a nm² of its foreign elements on the face, through all the doses (in unlimited growth, the precursor's) of the last cycle, or of most of the last ones where they swing. One usually is after some dose, so a real film may be impure. Growth doesn't count as self-limited where a longer dose of the precursor, or of a co-reactant with Al or Zn, was found to raise the deposit steeply, to several layers. All four functionals put every checked deposition from a halide, a carbonyl or RuO4 too far uphill, by about half of its enthalpy's mean size, so a lack of growth, or etching, may be false even where they agree. This model missed our pass mark against published processes (70% of each outcome right, and temperatures within 50 K, better than guessing their median and 75% in order). So did an earlier version, whose cases guided its changes. It ran at its own doses, on flat faces, and is fitted to no case, but wasn't built blind to any. Growth counted, self-limited or not, at any temperature that the paper tried, unless one foreign solid stayed favoured. The figures are rev-vdW-DF2's. Its new cases are too few for a pass. Of 6 processes that grew the metal, it grew it in 3, but all of those are just old cases with one more dose. In 6 that grew an oxide or a nitride, it grew no metal, but nothing else either. For 7 precursors, its temperatures of decomposition were a mean 219 K from the published ones (42% of the absolute temperature; +162 K with its sign), or 120 K (23%; +40 K) if their carbon can become graphite, against 85 K for guessing their median. Many of the published ones are only upper bounds, and one is disputed. On the old cases, which are no test of the changes, it grew the metal in 19 of the 24 that did (RPBE in 4, and rev-vdW-DF2 in 2 if every adsorbate crowds every other), and wrongly in 3 of the 11 that didn't. It was off by 78 K (16%; +58 K) in 18 lowest reported temperatures of growth, against 47 K for guessing, and by 267 K (50%; +255 K) in 8 of decomposition, or 126 K (24%; +37 K) with graphite, against 86 K. Temperatures outside 50 to 650 °C count as those ends, and without graphite 9 of the 15 precursors didn't decompose below 650 °C. Most of the processes that grew the metal burn the ligands of Ru, Rh or Ir, and none confirms the model's growth from a chloride, or of a silicide or an aluminide. The model also missed our pass mark on published processes for Co, Cu, Ni, Pt, W and four nitrides, with no silicide or aluminide among them. They were listed beforehand, but the model was then changed after runs on closely related cycles, and a few weren't calculated. In rev-vdW-DF2 it grew the metal in 13 of 15 that did (7 if every adsorbate crowds every other, and 4 in RPBE), though two of those were only a Cu precursor's own decomposition. The count stayed at 13 until more of nitrogen's steps were added, which made it 14, but that came after these results had been seen, so the gain is no test. It grew the metal in just 2 of 12 more that had been set aside as poorer tests. It grew a conducting nitride in 2 of 10 that did, and only from 450 °C. Of 28 that gave an oxide, another nitride or nothing, it wrongly grew the conductor in 11 (4 with that crowding), and nothing in 14. With O₂ or O₃ as the only co-reactant, all 12 processes of Co, Cu, Ni and W really gave oxides, but it gave the metal in 7. It was off by a mean 122 K (23% of the absolute temperature; +89 K with its sign) in 11 lowest reported temperatures of growth, most of all on the nitrides, against 79 K for guessing their median. In 11 temperatures of decomposition, many only bounds and none on Cu or Ni, it was off by 264 K (51%; +264 K), or 135 K (26%; +84 K) with graphite, against 66 K. Those figures count as 650 °C the 2 that didn't grow below that, and the 7 that didn't decompose (1 with graphite)."], "members": [{"member": "Mo(110)", "note": "With shared crowding, none. The cycles already deposit from 648 K in rev-vdW-DF2 (solid MoC), 673 K in r²SCAN+rVV10 (solid MoC), 648 K in optB88-vdW (solid MoC) and 698 K in RPBE (solid Mo2C), and only the favouring of that solid keeps this from counting. How much of it would form wasn't calculated. As the precursor lands, a ligand already lets go of much of its hold on the metal, so its binding includes that, and its first barriers aren't those of the whole molecule. Whether a search finds such a form is partly chance, and can make similar precursors' binding differ by over 2 eV. The precursor's carbon has no sink in the model's main runs, so any that stays shuts the face, and limits the growth by assumption. A lack of deposition by the precursor alone, or a window's upper end, is therefore no sign that it's stable. In the other limit, if its carbon can also become graphite with no barrier, which may be too easy, the precursor alone first goes on depositing at 75 °C in rev-vdW-DF2. Only bare C atoms and chains become graphite, so any other fragments can jam the face, and delay that by over 100 K. Near or below the simulated amounts of O*, DFT's layers rebuild the face or react, so their saturation is unsure, and a real face may go on reacting.", "rev-vdW-DF2": 723.0, "r²SCAN+rVV10": 748.0, "optB88-vdW": 723.0, "RPBE": 798.0}, {"member": "Mo(111)", "note": "With shared crowding, none. The cycles already deposit from 448 K in rev-vdW-DF2 (solid MoO2), 473 K in r²SCAN+rVV10 (solid MoO2), 448 K in optB88-vdW (solid MoO2) and 498 K in RPBE (solid Mo2C), and only the favouring of that solid keeps this from counting. How much of it would form wasn't calculated. At 350 °C rev-vdW-DF2 favours solid C after MoH2Cp2, by 0.56 eV an atom; and MoO2 after H2O, by 0.62 eV an atom. The model keeps such atoms on top, for another dose to remove, so a real film may be less pure, or that solid. As the precursor lands, a ligand already lets go of much of its hold on the metal, so its binding includes that, and its first barriers aren't those of the whole molecule. Whether a search finds such a form is partly chance, and can make similar precursors' binding differ by over 2 eV. The precursor's carbon has no sink in the model's main runs, so any that stays shuts the face, and limits the growth by assumption. A lack of deposition by the precursor alone, or a window's upper end, is therefore no sign that it's stable. In the other limit, if its carbon can also become graphite with no barrier, which may be too easy, the precursor alone first goes on depositing at 125 °C in rev-vdW-DF2. Only bare C atoms and chains become graphite, so any other fragments can jam the face, and delay that by over 100 K. At 175 °C in rev-vdW-DF2 the cycles don't settle, but swing, and their mean is given. Such swings need the model's uniform layer, and may not be real. Near or below the simulated amounts of O*, DFT's layers rebuild the face or react, so their saturation is unsure, and a real face may go on reacting.", "rev-vdW-DF2": 573.0, "r²SCAN+rVV10": 623.0, "optB88-vdW": 598.0, "RPBE": 573.0}, {"member": "Mo(321)", "note": "With shared crowding, none. The cycles already deposit from 498 K in rev-vdW-DF2 (solid MoC), 523 K in r²SCAN+rVV10 (solid MoC), 498 K in optB88-vdW (solid MoO2) and 598 K in RPBE (solid Mo2C), and only the favouring of that solid keeps this from counting. How much of it would form wasn't calculated. At 375 °C rev-vdW-DF2 favours solid C after MoH2Cp2, by 0.64 eV an atom; and MoO2 after H2O, by 0.38 eV an atom. The model keeps such atoms on top, for another dose to remove, so a real film may be less pure, or that solid. In the model all sites are alike, and each fragment and top has the best place that was found, so on this face every site can act as the step's edge, and the terraces have no paths of their own. As the precursor lands, a ligand already lets go of much of its hold on the metal, so its binding includes that, and its first barriers aren't those of the whole molecule. Whether a search finds such a form is partly chance, and can make similar precursors' binding differ by over 2 eV. The precursor's carbon has no sink in the model's main runs, so any that stays shuts the face, and limits the growth by assumption. A lack of deposition by the precursor alone, or a window's upper end, is therefore no sign that it's stable. In the other limit, if its carbon can also become graphite with no barrier, which may be too easy, the precursor alone first goes on depositing at 150 °C in rev-vdW-DF2. Only bare C atoms and chains become graphite, so any other fragments can jam the face, and delay that by over 100 K. Near or below the simulated amounts of C* and O*, DFT's layers rebuild the face or react, so their saturation is unsure, and a real face may go on reacting.", "rev-vdW-DF2": 598.0, "r²SCAN+rVV10": 623.0, "optB88-vdW": 598.0, "RPBE": 673.0}], "agreement": {"margin": 25.0, "all methods but RPBE": {"on_each_member's_sign": {"agree": 3, "disagree": 0}, "on_each_pair's_order": {"agree": 2, "disagree": 0, "too_close_to_tell": 1}}, "all methods": {"on_each_member's_sign": {"agree": 3, "disagree": 0}, "on_each_pair's_order": {"agree": 2, "disagree": 0, "too_close_to_tell": 1}}, "r²SCAN+rVV10 against rev-vdW-DF2": {"on_each_member's_sign": {"agree": 3, "disagree": 0}, "on_each_pair's_order": {"agree": 2, "disagree": 0, "too_close_to_tell": 1}, "mean_difference": 33.3, "mean_absolute_difference_as_percent_of_the_mean_size": 5.3, "mean_absolute_difference_in_changes_between_members_as_percent_of_their_mean_size": 16.7}, "optB88-vdW against rev-vdW-DF2": {"on_each_member's_sign": {"agree": 3, "disagree": 0}, "on_each_pair's_order": {"agree": 2, "disagree": 0, "too_close_to_tell": 1}, "mean_difference": 8.33, "mean_absolute_difference_as_percent_of_the_mean_size": 1.3, "mean_absolute_difference_in_changes_between_members_as_percent_of_their_mean_size": 16.7}, "RPBE against rev-vdW-DF2": {"on_each_member's_sign": {"agree": 3, "disagree": 0}, "on_each_pair's_order": {"agree": 2, "disagree": 0, "too_close_to_tell": 1}, "mean_difference": 50.0, "mean_absolute_difference_as_percent_of_the_mean_size": 7.9, "mean_absolute_difference_in_changes_between_members_as_percent_of_their_mean_size": 50.0}}}, {"quantity": "the lowest temperature at which one dose of the precursor by itself leaves a C atom a nm² in broken ligands, in K", "methods_and_checks": ["Our own mean-field simulations of thermal ALD on one face of the film, every 25 °C from 50 to 650 °C, with rate constants from plane-wave DFT: rev-vdW-DF2's structures and vibrations, and each functional's single points. Doses are 10 Pa of the precursor for 2 s and 100 Pa of each co-reactant for 10 s. optB88-vdW is close kin to rev-vdW-DF2, and RPBE has no dispersion, which can give a molecule a false barrier to landing. The model has only the film's own surface and buries free carbon only where a quantity says so, so it can miss the decomposition that ends a real window. It assumes that by-products never return, so that an uphill cycle can run, that a dose of Si or B limits itself, and that just one layer of a compound film can react in a cycle, and mixes freely. It also assumes that H and a co-reactant's own species don't crowd the precursor's, though in DFT's layers they do. Many windows rest on that, so a note gives rev-vdW-DF2's value with shared crowding where it differs. Each cycle has its own list of steps, whose choice can change a carbon-bearing precursor's growth hundreds of times, and decide whether there is any. A full layer can jam, since a step's products need their whole size in it, which can give a false lack of growth. Growth can be very sensitive to those sizes: making one residue 7% smaller cut one cycle's a hundredfold, and giving fragments that differ only in H their own sizes, in place of one, moved some onsets by over 200 K, in several functionals alike. Growth counts as the film's where it's near its composition, the precursor doesn't go on depositing with its residues, and no one foreign solid stays favoured, with over one atom a nm² of its foreign elements on the face, through all the doses (in unlimited growth, the precursor's) of the last cycle, or of most of the last ones where they swing. One usually is after some dose, so a real film may be impure. Growth doesn't count as self-limited where a longer dose of the precursor, or of a co-reactant with Al or Zn, was found to raise the deposit steeply, to several layers. All four functionals put every checked deposition from a halide, a carbonyl or RuO4 too far uphill, by about half of its enthalpy's mean size, so a lack of growth, or etching, may be false even where they agree. This model missed our pass mark against published processes (70% of each outcome right, and temperatures within 50 K, better than guessing their median and 75% in order). So did an earlier version, whose cases guided its changes. It ran at its own doses, on flat faces, and is fitted to no case, but wasn't built blind to any. Growth counted, self-limited or not, at any temperature that the paper tried, unless one foreign solid stayed favoured. The figures are rev-vdW-DF2's. Its new cases are too few for a pass. Of 6 processes that grew the metal, it grew it in 3, but all of those are just old cases with one more dose. In 6 that grew an oxide or a nitride, it grew no metal, but nothing else either. For 7 precursors, its temperatures of decomposition were a mean 219 K from the published ones (42% of the absolute temperature; +162 K with its sign), or 120 K (23%; +40 K) if their carbon can become graphite, against 85 K for guessing their median. Many of the published ones are only upper bounds, and one is disputed. On the old cases, which are no test of the changes, it grew the metal in 19 of the 24 that did (RPBE in 4, and rev-vdW-DF2 in 2 if every adsorbate crowds every other), and wrongly in 3 of the 11 that didn't. It was off by 78 K (16%; +58 K) in 18 lowest reported temperatures of growth, against 47 K for guessing, and by 267 K (50%; +255 K) in 8 of decomposition, or 126 K (24%; +37 K) with graphite, against 86 K. Temperatures outside 50 to 650 °C count as those ends, and without graphite 9 of the 15 precursors didn't decompose below 650 °C. Most of the processes that grew the metal burn the ligands of Ru, Rh or Ir, and none confirms the model's growth from a chloride, or of a silicide or an aluminide. The model also missed our pass mark on published processes for Co, Cu, Ni, Pt, W and four nitrides, with no silicide or aluminide among them. They were listed beforehand, but the model was then changed after runs on closely related cycles, and a few weren't calculated. In rev-vdW-DF2 it grew the metal in 13 of 15 that did (7 if every adsorbate crowds every other, and 4 in RPBE), though two of those were only a Cu precursor's own decomposition. The count stayed at 13 until more of nitrogen's steps were added, which made it 14, but that came after these results had been seen, so the gain is no test. It grew the metal in just 2 of 12 more that had been set aside as poorer tests. It grew a conducting nitride in 2 of 10 that did, and only from 450 °C. Of 28 that gave an oxide, another nitride or nothing, it wrongly grew the conductor in 11 (4 with that crowding), and nothing in 14. With O₂ or O₃ as the only co-reactant, all 12 processes of Co, Cu, Ni and W really gave oxides, but it gave the metal in 7. It was off by a mean 122 K (23% of the absolute temperature; +89 K with its sign) in 11 lowest reported temperatures of growth, most of all on the nitrides, against 79 K for guessing their median. In 11 temperatures of decomposition, many only bounds and none on Cu or Ni, it was off by 264 K (51%; +264 K), or 135 K (26%; +84 K) with graphite, against 66 K. Those figures count as 650 °C the 2 that didn't grow below that, and the 7 that didn't decompose (1 with graphite)."], "members": [{"member": "Mo(110)", "note": "Perhaps lower in rev-vdW-DF2, r²SCAN+rVV10, optB88-vdW and RPBE. As the precursor lands, a ligand already lets go of much of its hold on the metal, so its binding includes that, and its first barriers aren't those of the whole molecule. Whether a search finds such a form is partly chance, and can make similar precursors' binding differ by over 2 eV. The precursor's carbon has no sink in the model's main runs, so any that stays shuts the face, and limits the growth by assumption. A lack of deposition by the precursor alone, or a window's upper end, is therefore no sign that it's stable. In the other limit, if its carbon can also become graphite with no barrier, which may be too easy, the precursor alone first goes on depositing at 75 °C in rev-vdW-DF2. Only bare C atoms and chains become graphite, so any other fragments can jam the face, and delay that by over 100 K.", "rev-vdW-DF2": 323.0, "r²SCAN+rVV10": 323.0, "optB88-vdW": 323.0, "RPBE": 323.0}, {"member": "Mo(111)", "note": "Perhaps lower in rev-vdW-DF2, r²SCAN+rVV10, optB88-vdW and RPBE. With shared crowding, 373 K. As the precursor lands, a ligand already lets go of much of its hold on the metal, so its binding includes that, and its first barriers aren't those of the whole molecule. Whether a search finds such a form is partly chance, and can make similar precursors' binding differ by over 2 eV. The precursor's carbon has no sink in the model's main runs, so any that stays shuts the face, and limits the growth by assumption. A lack of deposition by the precursor alone, or a window's upper end, is therefore no sign that it's stable. In the other limit, if its carbon can also become graphite with no barrier, which may be too easy, the precursor alone first goes on depositing at 125 °C in rev-vdW-DF2. Only bare C atoms and chains become graphite, so any other fragments can jam the face, and delay that by over 100 K.", "rev-vdW-DF2": 323.0, "r²SCAN+rVV10": 323.0, "optB88-vdW": 323.0, "RPBE": 323.0}, {"member": "Mo(321)", "note": "Perhaps lower in rev-vdW-DF2, r²SCAN+rVV10, optB88-vdW and RPBE. In the model all sites are alike, and each fragment and top has the best place that was found, so on this face every site can act as the step's edge, and the terraces have no paths of their own. As the precursor lands, a ligand already lets go of much of its hold on the metal, so its binding includes that, and its first barriers aren't those of the whole molecule. Whether a search finds such a form is partly chance, and can make similar precursors' binding differ by over 2 eV. The precursor's carbon has no sink in the model's main runs, so any that stays shuts the face, and limits the growth by assumption. A lack of deposition by the precursor alone, or a window's upper end, is therefore no sign that it's stable. In the other limit, if its carbon can also become graphite with no barrier, which may be too easy, the precursor alone first goes on depositing at 150 °C in rev-vdW-DF2. Only bare C atoms and chains become graphite, so any other fragments can jam the face, and delay that by over 100 K. Near or below the simulated amounts of C*, DFT's layers rebuild the face or react, so their saturation is unsure, and a real face may go on reacting.", "rev-vdW-DF2": 323.0, "r²SCAN+rVV10": 323.0, "optB88-vdW": 323.0, "RPBE": 323.0}], "agreement": {"margin": 25.0, "all methods but RPBE": {"on_each_member's_sign": {"agree": 3, "disagree": 0}, "on_each_pair's_order": {"agree": 0, "disagree": 0, "too_close_to_tell": 3}}, "all methods": {"on_each_member's_sign": {"agree": 3, "disagree": 0}, "on_each_pair's_order": {"agree": 0, "disagree": 0, "too_close_to_tell": 3}}, "r²SCAN+rVV10 against rev-vdW-DF2": {"on_each_member's_sign": {"agree": 3, "disagree": 0}, "on_each_pair's_order": {"agree": 0, "disagree": 0, "too_close_to_tell": 3}, "mean_difference": 0.0, "mean_absolute_difference_as_percent_of_the_mean_size": 0.0, "mean_absolute_difference_in_changes_between_members_as_percent_of_their_mean_size": null}, "optB88-vdW against rev-vdW-DF2": {"on_each_member's_sign": {"agree": 3, "disagree": 0}, "on_each_pair's_order": {"agree": 0, "disagree": 0, "too_close_to_tell": 3}, "mean_difference": 0.0, "mean_absolute_difference_as_percent_of_the_mean_size": 0.0, "mean_absolute_difference_in_changes_between_members_as_percent_of_their_mean_size": null}, "RPBE against rev-vdW-DF2": {"on_each_member's_sign": {"agree": 3, "disagree": 0}, "on_each_pair's_order": {"agree": 0, "disagree": 0, "too_close_to_tell": 3}, "mean_difference": 0.0, "mean_absolute_difference_as_percent_of_the_mean_size": 0.0, "mean_absolute_difference_in_changes_between_members_as_percent_of_their_mean_size": null}}}, {"quantity": "the lowest temperature at which the precursor by itself goes on depositing if its carbon can also become graphite with no barrier, in K", "methods_and_checks": ["Our own mean-field simulations of thermal ALD on one face of the film, every 25 °C from 50 to 650 °C, with rate constants from plane-wave DFT: rev-vdW-DF2's structures and vibrations, and each functional's single points. Doses are 10 Pa of the precursor for 2 s and 100 Pa of each co-reactant for 10 s. optB88-vdW is close kin to rev-vdW-DF2, and RPBE has no dispersion, which can give a molecule a false barrier to landing. The model has only the film's own surface and buries free carbon only where a quantity says so, so it can miss the decomposition that ends a real window. It assumes that by-products never return, so that an uphill cycle can run, that a dose of Si or B limits itself, and that just one layer of a compound film can react in a cycle, and mixes freely. It also assumes that H and a co-reactant's own species don't crowd the precursor's, though in DFT's layers they do. Many windows rest on that, so a note gives rev-vdW-DF2's value with shared crowding where it differs. Each cycle has its own list of steps, whose choice can change a carbon-bearing precursor's growth hundreds of times, and decide whether there is any. A full layer can jam, since a step's products need their whole size in it, which can give a false lack of growth. Growth can be very sensitive to those sizes: making one residue 7% smaller cut one cycle's a hundredfold, and giving fragments that differ only in H their own sizes, in place of one, moved some onsets by over 200 K, in several functionals alike. Growth counts as the film's where it's near its composition, the precursor doesn't go on depositing with its residues, and no one foreign solid stays favoured, with over one atom a nm² of its foreign elements on the face, through all the doses (in unlimited growth, the precursor's) of the last cycle, or of most of the last ones where they swing. One usually is after some dose, so a real film may be impure. Growth doesn't count as self-limited where a longer dose of the precursor, or of a co-reactant with Al or Zn, was found to raise the deposit steeply, to several layers. All four functionals put every checked deposition from a halide, a carbonyl or RuO4 too far uphill, by about half of its enthalpy's mean size, so a lack of growth, or etching, may be false even where they agree. This model missed our pass mark against published processes (70% of each outcome right, and temperatures within 50 K, better than guessing their median and 75% in order). So did an earlier version, whose cases guided its changes. It ran at its own doses, on flat faces, and is fitted to no case, but wasn't built blind to any. Growth counted, self-limited or not, at any temperature that the paper tried, unless one foreign solid stayed favoured. The figures are rev-vdW-DF2's. Its new cases are too few for a pass. Of 6 processes that grew the metal, it grew it in 3, but all of those are just old cases with one more dose. In 6 that grew an oxide or a nitride, it grew no metal, but nothing else either. For 7 precursors, its temperatures of decomposition were a mean 219 K from the published ones (42% of the absolute temperature; +162 K with its sign), or 120 K (23%; +40 K) if their carbon can become graphite, against 85 K for guessing their median. Many of the published ones are only upper bounds, and one is disputed. On the old cases, which are no test of the changes, it grew the metal in 19 of the 24 that did (RPBE in 4, and rev-vdW-DF2 in 2 if every adsorbate crowds every other), and wrongly in 3 of the 11 that didn't. It was off by 78 K (16%; +58 K) in 18 lowest reported temperatures of growth, against 47 K for guessing, and by 267 K (50%; +255 K) in 8 of decomposition, or 126 K (24%; +37 K) with graphite, against 86 K. Temperatures outside 50 to 650 °C count as those ends, and without graphite 9 of the 15 precursors didn't decompose below 650 °C. Most of the processes that grew the metal burn the ligands of Ru, Rh or Ir, and none confirms the model's growth from a chloride, or of a silicide or an aluminide. The model also missed our pass mark on published processes for Co, Cu, Ni, Pt, W and four nitrides, with no silicide or aluminide among them. They were listed beforehand, but the model was then changed after runs on closely related cycles, and a few weren't calculated. In rev-vdW-DF2 it grew the metal in 13 of 15 that did (7 if every adsorbate crowds every other, and 4 in RPBE), though two of those were only a Cu precursor's own decomposition. The count stayed at 13 until more of nitrogen's steps were added, which made it 14, but that came after these results had been seen, so the gain is no test. It grew the metal in just 2 of 12 more that had been set aside as poorer tests. It grew a conducting nitride in 2 of 10 that did, and only from 450 °C. Of 28 that gave an oxide, another nitride or nothing, it wrongly grew the conductor in 11 (4 with that crowding), and nothing in 14. With O₂ or O₃ as the only co-reactant, all 12 processes of Co, Cu, Ni and W really gave oxides, but it gave the metal in 7. It was off by a mean 122 K (23% of the absolute temperature; +89 K with its sign) in 11 lowest reported temperatures of growth, most of all on the nitrides, against 79 K for guessing their median. In 11 temperatures of decomposition, many only bounds and none on Cu or Ni, it was off by 264 K (51%; +264 K), or 135 K (26%; +84 K) with graphite, against 66 K. Those figures count as 650 °C the 2 that didn't grow below that, and the 7 that didn't decompose (1 with graphite)."], "members": [{"member": "Mo(110)", "note": "With shared crowding, 473 K. As the precursor lands, a ligand already lets go of much of its hold on the metal, so its binding includes that, and its first barriers aren't those of the whole molecule. Whether a search finds such a form is partly chance, and can make similar precursors' binding differ by over 2 eV. The precursor's carbon has no sink in the model's main runs, so any that stays shuts the face, and limits the growth by assumption. A lack of deposition by the precursor alone, or a window's upper end, is therefore no sign that it's stable. In the other limit, if its carbon can also become graphite with no barrier, which may be too easy, the precursor alone first goes on depositing at 75 °C in rev-vdW-DF2. Only bare C atoms and chains become graphite, so any other fragments can jam the face, and delay that by over 100 K.", "rev-vdW-DF2": 348.0, "r²SCAN+rVV10": 373.0, "optB88-vdW": 448.0, "RPBE": 373.0}, {"member": "Mo(111)", "note": "With shared crowding, 473 K. As the precursor lands, a ligand already lets go of much of its hold on the metal, so its binding includes that, and its first barriers aren't those of the whole molecule. Whether a search finds such a form is partly chance, and can make similar precursors' binding differ by over 2 eV. The precursor's carbon has no sink in the model's main runs, so any that stays shuts the face, and limits the growth by assumption. A lack of deposition by the precursor alone, or a window's upper end, is therefore no sign that it's stable. In the other limit, if its carbon can also become graphite with no barrier, which may be too easy, the precursor alone first goes on depositing at 125 °C in rev-vdW-DF2. Only bare C atoms and chains become graphite, so any other fragments can jam the face, and delay that by over 100 K.", "rev-vdW-DF2": 398.0, "r²SCAN+rVV10": 423.0, "optB88-vdW": 423.0, "RPBE": 448.0}, {"member": "Mo(321)", "note": "In the model all sites are alike, and each fragment and top has the best place that was found, so on this face every site can act as the step's edge, and the terraces have no paths of their own. As the precursor lands, a ligand already lets go of much of its hold on the metal, so its binding includes that, and its first barriers aren't those of the whole molecule. Whether a search finds such a form is partly chance, and can make similar precursors' binding differ by over 2 eV. The precursor's carbon has no sink in the model's main runs, so any that stays shuts the face, and limits the growth by assumption. A lack of deposition by the precursor alone, or a window's upper end, is therefore no sign that it's stable. In the other limit, if its carbon can also become graphite with no barrier, which may be too easy, the precursor alone first goes on depositing at 150 °C in rev-vdW-DF2. Only bare C atoms and chains become graphite, so any other fragments can jam the face, and delay that by over 100 K. Near or below the simulated amounts of C*, DFT's layers rebuild the face or react, so their saturation is unsure, and a real face may go on reacting.", "rev-vdW-DF2": 423.0, "r²SCAN+rVV10": 473.0, "optB88-vdW": 448.0, "RPBE": 498.0}], "agreement": {"margin": 25.0, "all methods but RPBE": {"on_each_member's_sign": {"agree": 3, "disagree": 0}, "on_each_pair's_order": {"agree": 0, "disagree": 0, "too_close_to_tell": 3}}, "all methods": {"on_each_member's_sign": {"agree": 3, "disagree": 0}, "on_each_pair's_order": {"agree": 0, "disagree": 0, "too_close_to_tell": 3}}, "r²SCAN+rVV10 against rev-vdW-DF2": {"on_each_member's_sign": {"agree": 3, "disagree": 0}, "on_each_pair's_order": {"agree": 2, "disagree": 0, "too_close_to_tell": 1}, "mean_difference": 33.3, "mean_absolute_difference_as_percent_of_the_mean_size": 8.6, "mean_absolute_difference_in_changes_between_members_as_percent_of_their_mean_size": 33.3}, "optB88-vdW against rev-vdW-DF2": {"on_each_member's_sign": {"agree": 3, "disagree": 0}, "on_each_pair's_order": {"agree": 0, "disagree": 0, "too_close_to_tell": 3}, "mean_difference": 50.0, "mean_absolute_difference_as_percent_of_the_mean_size": 12.8, "mean_absolute_difference_in_changes_between_members_as_percent_of_their_mean_size": 100.0}, "RPBE against rev-vdW-DF2": {"on_each_member's_sign": {"agree": 3, "disagree": 0}, "on_each_pair's_order": {"agree": 2, "disagree": 0, "too_close_to_tell": 1}, "mean_difference": 50.0, "mean_absolute_difference_as_percent_of_the_mean_size": 12.8, "mean_absolute_difference_in_changes_between_members_as_percent_of_their_mean_size": 66.7}}}, {"quantity": "the width of the film's window of self-limited growth up to 400 °C, in K (25 for each temperature in it)", "methods_and_checks": ["Our own mean-field simulations of thermal ALD on one face of the film, every 25 °C from 50 to 650 °C, with rate constants from plane-wave DFT: rev-vdW-DF2's structures and vibrations, and each functional's single points. Doses are 10 Pa of the precursor for 2 s and 100 Pa of each co-reactant for 10 s. optB88-vdW is close kin to rev-vdW-DF2, and RPBE has no dispersion, which can give a molecule a false barrier to landing. The model has only the film's own surface and buries free carbon only where a quantity says so, so it can miss the decomposition that ends a real window. It assumes that by-products never return, so that an uphill cycle can run, that a dose of Si or B limits itself, and that just one layer of a compound film can react in a cycle, and mixes freely. It also assumes that H and a co-reactant's own species don't crowd the precursor's, though in DFT's layers they do. Many windows rest on that, so a note gives rev-vdW-DF2's value with shared crowding where it differs. Each cycle has its own list of steps, whose choice can change a carbon-bearing precursor's growth hundreds of times, and decide whether there is any. A full layer can jam, since a step's products need their whole size in it, which can give a false lack of growth. Growth can be very sensitive to those sizes: making one residue 7% smaller cut one cycle's a hundredfold, and giving fragments that differ only in H their own sizes, in place of one, moved some onsets by over 200 K, in several functionals alike. Growth counts as the film's where it's near its composition, the precursor doesn't go on depositing with its residues, and no one foreign solid stays favoured, with over one atom a nm² of its foreign elements on the face, through all the doses (in unlimited growth, the precursor's) of the last cycle, or of most of the last ones where they swing. One usually is after some dose, so a real film may be impure. Growth doesn't count as self-limited where a longer dose of the precursor, or of a co-reactant with Al or Zn, was found to raise the deposit steeply, to several layers. All four functionals put every checked deposition from a halide, a carbonyl or RuO4 too far uphill, by about half of its enthalpy's mean size, so a lack of growth, or etching, may be false even where they agree. This model missed our pass mark against published processes (70% of each outcome right, and temperatures within 50 K, better than guessing their median and 75% in order). So did an earlier version, whose cases guided its changes. It ran at its own doses, on flat faces, and is fitted to no case, but wasn't built blind to any. Growth counted, self-limited or not, at any temperature that the paper tried, unless one foreign solid stayed favoured. The figures are rev-vdW-DF2's. Its new cases are too few for a pass. Of 6 processes that grew the metal, it grew it in 3, but all of those are just old cases with one more dose. In 6 that grew an oxide or a nitride, it grew no metal, but nothing else either. For 7 precursors, its temperatures of decomposition were a mean 219 K from the published ones (42% of the absolute temperature; +162 K with its sign), or 120 K (23%; +40 K) if their carbon can become graphite, against 85 K for guessing their median. Many of the published ones are only upper bounds, and one is disputed. On the old cases, which are no test of the changes, it grew the metal in 19 of the 24 that did (RPBE in 4, and rev-vdW-DF2 in 2 if every adsorbate crowds every other), and wrongly in 3 of the 11 that didn't. It was off by 78 K (16%; +58 K) in 18 lowest reported temperatures of growth, against 47 K for guessing, and by 267 K (50%; +255 K) in 8 of decomposition, or 126 K (24%; +37 K) with graphite, against 86 K. Temperatures outside 50 to 650 °C count as those ends, and without graphite 9 of the 15 precursors didn't decompose below 650 °C. Most of the processes that grew the metal burn the ligands of Ru, Rh or Ir, and none confirms the model's growth from a chloride, or of a silicide or an aluminide. The model also missed our pass mark on published processes for Co, Cu, Ni, Pt, W and four nitrides, with no silicide or aluminide among them. They were listed beforehand, but the model was then changed after runs on closely related cycles, and a few weren't calculated. In rev-vdW-DF2 it grew the metal in 13 of 15 that did (7 if every adsorbate crowds every other, and 4 in RPBE), though two of those were only a Cu precursor's own decomposition. The count stayed at 13 until more of nitrogen's steps were added, which made it 14, but that came after these results had been seen, so the gain is no test. It grew the metal in just 2 of 12 more that had been set aside as poorer tests. It grew a conducting nitride in 2 of 10 that did, and only from 450 °C. Of 28 that gave an oxide, another nitride or nothing, it wrongly grew the conductor in 11 (4 with that crowding), and nothing in 14. With O₂ or O₃ as the only co-reactant, all 12 processes of Co, Cu, Ni and W really gave oxides, but it gave the metal in 7. It was off by a mean 122 K (23% of the absolute temperature; +89 K with its sign) in 11 lowest reported temperatures of growth, most of all on the nitrides, against 79 K for guessing their median. In 11 temperatures of decomposition, many only bounds and none on Cu or Ni, it was off by 264 K (51%; +264 K), or 135 K (26%; +84 K) with graphite, against 66 K. Those figures count as 650 °C the 2 that didn't grow below that, and the 7 that didn't decompose (1 with graphite)."], "members": [{"member": "Mo(110)", "note": "As the precursor lands, a ligand already lets go of much of its hold on the metal, so its binding includes that, and its first barriers aren't those of the whole molecule. Whether a search finds such a form is partly chance, and can make similar precursors' binding differ by over 2 eV. The precursor's carbon has no sink in the model's main runs, so any that stays shuts the face, and limits the growth by assumption. A lack of deposition by the precursor alone, or a window's upper end, is therefore no sign that it's stable. In the other limit, if its carbon can also become graphite with no barrier, which may be too easy, the precursor alone first goes on depositing at 75 °C in rev-vdW-DF2. Only bare C atoms and chains become graphite, so any other fragments can jam the face, and delay that by over 100 K. Near or below the simulated amounts of O*, DFT's layers rebuild the face or react, so their saturation is unsure, and a real face may go on reacting.", "rev-vdW-DF2": 0.0, "r²SCAN+rVV10": 0.0, "optB88-vdW": 0.0, "RPBE": 0.0}, {"member": "Mo(111)", "note": "With shared crowding, 0 K. The precursor's own deposition leaves 0 K of rev-vdW-DF2's window if its carbon can also become graphite with no barrier. At 350 °C rev-vdW-DF2 favours solid C after MoH2Cp2, by 0.56 eV an atom; and MoO2 after H2O, by 0.62 eV an atom. The model keeps such atoms on top, for another dose to remove, so a real film may be less pure, or that solid. As the precursor lands, a ligand already lets go of much of its hold on the metal, so its binding includes that, and its first barriers aren't those of the whole molecule. Whether a search finds such a form is partly chance, and can make similar precursors' binding differ by over 2 eV. The precursor's carbon has no sink in the model's main runs, so any that stays shuts the face, and limits the growth by assumption. A lack of deposition by the precursor alone, or a window's upper end, is therefore no sign that it's stable. In the other limit, if its carbon can also become graphite with no barrier, which may be too easy, the precursor alone first goes on depositing at 125 °C in rev-vdW-DF2. Only bare C atoms and chains become graphite, so any other fragments can jam the face, and delay that by over 100 K. At 175 °C in rev-vdW-DF2 the cycles don't settle, but swing, and their mean is given. Such swings need the model's uniform layer, and may not be real. Near or below the simulated amounts of O*, DFT's layers rebuild the face or react, so their saturation is unsure, and a real face may go on reacting.", "rev-vdW-DF2": 125.0, "r²SCAN+rVV10": 75.0, "optB88-vdW": 100.0, "RPBE": 125.0}, {"member": "Mo(321)", "note": "With shared crowding, 0 K. The precursor's own deposition leaves 0 K of rev-vdW-DF2's window if its carbon can also become graphite with no barrier. At 375 °C rev-vdW-DF2 favours solid C after MoH2Cp2, by 0.64 eV an atom; and MoO2 after H2O, by 0.38 eV an atom. The model keeps such atoms on top, for another dose to remove, so a real film may be less pure, or that solid. In the model all sites are alike, and each fragment and top has the best place that was found, so on this face every site can act as the step's edge, and the terraces have no paths of their own. As the precursor lands, a ligand already lets go of much of its hold on the metal, so its binding includes that, and its first barriers aren't those of the whole molecule. Whether a search finds such a form is partly chance, and can make similar precursors' binding differ by over 2 eV. The precursor's carbon has no sink in the model's main runs, so any that stays shuts the face, and limits the growth by assumption. A lack of deposition by the precursor alone, or a window's upper end, is therefore no sign that it's stable. In the other limit, if its carbon can also become graphite with no barrier, which may be too easy, the precursor alone first goes on depositing at 150 °C in rev-vdW-DF2. Only bare C atoms and chains become graphite, so any other fragments can jam the face, and delay that by over 100 K. Near or below the simulated amounts of C* and O*, DFT's layers rebuild the face or react, so their saturation is unsure, and a real face may go on reacting.", "rev-vdW-DF2": 100.0, "r²SCAN+rVV10": 75.0, "optB88-vdW": 100.0, "RPBE": 25.0}], "agreement": {"margin": 25.0, "all methods but RPBE": {"on_each_member's_sign": {"agree": 2, "disagree": 0, "too_close_to_tell": 1}, "on_each_pair's_order": {"agree": 2, "disagree": 0, "too_close_to_tell": 1}}, "all methods": {"on_each_member's_sign": {"agree": 1, "disagree": 0, "too_close_to_tell": 2}, "on_each_pair's_order": {"agree": 1, "disagree": 0, "too_close_to_tell": 2}}, "r²SCAN+rVV10 against rev-vdW-DF2": {"on_each_member's_sign": {"agree": 2, "disagree": 0, "too_close_to_tell": 1}, "on_each_pair's_order": {"agree": 2, "disagree": 0, "too_close_to_tell": 1}, "mean_difference": -25.0, "mean_absolute_difference_as_percent_of_the_mean_size": 33.3, "mean_absolute_difference_in_changes_between_members_as_percent_of_their_mean_size": 40.0}, "optB88-vdW against rev-vdW-DF2": {"on_each_member's_sign": {"agree": 2, "disagree": 0, "too_close_to_tell": 1}, "on_each_pair's_order": {"agree": 2, "disagree": 0, "too_close_to_tell": 1}, "mean_difference": -8.33, "mean_absolute_difference_as_percent_of_the_mean_size": 11.1, "mean_absolute_difference_in_changes_between_members_as_percent_of_their_mean_size": 20.0}, "RPBE against rev-vdW-DF2": {"on_each_member's_sign": {"agree": 1, "disagree": 0, "too_close_to_tell": 2}, "on_each_pair's_order": {"agree": 1, "disagree": 0, "too_close_to_tell": 2}, "mean_difference": -25.0, "mean_absolute_difference_as_percent_of_the_mean_size": 33.3, "mean_absolute_difference_in_changes_between_members_as_percent_of_their_mean_size": 60.0}}}]}